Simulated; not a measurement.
{"material": "Fd-3m C(100) on P6₃mc CdS(10-10)", "family": "junctions of semiconductors and insulators", "design": {"substrate": "CdS", "film": "C", "fit": 1}, "method": "One abrupt interface between two stoichiometric slabs in vacuum, at 0 K, with the film strained to the substrate. Indices are on the axes of each space group's standard setting. Each crystal was relaxed beforehand in r²SCAN+rVV10 in VASP. The learned potential PET-MAD ranked its faces and endings, and with D3 chose the arrangement, and but for magnetic metals and some other magnets set the film's thinning and inner displacements and each slab's far face, which DFT holds as they are. r²SCAN+rVV10 in our DFT code (PAW, 480 eV, dipole correction) relaxed up to 6 Å on each side of the interface, and the same atoms of each slab alone, for up to three pairs of endings. The values are those of the pair with the highest work of separation less the cost of its two cuts, which is the potential's less what the bare slabs gain in DFT. A bare slab of diamond, Si, Ge or SiC is then run again, as a single point, from parallel and opposed spins on its atoms that lack a fourth neighbour. If that lowers it by over 0.02 J/m², the joined cell is run from the same start. The bare slab is also started with 2 µB on any atom that has only two neighbours, and relaxed from that. A cell that spin lowers by over 0.005 J/m², and leaves with a force of over 0.3 eV/Å, is relaxed again with it, and each cell's lowest state counts. That is done for the first pair of endings, and for any other that trails it by less than the first's bare slabs gain plus 0.15 J/m², and their ranking then counts each joined cell's gain too. Band edges are those of the unstrained bulk crystals in HSE06, plus any spin–orbit shift, lined up by the atoms' potentials in each slab's middle, and followed to the interface along any field there. The spin–orbit shifts of CdS are from r²SCAN in VASP.", "check_against_measurements": {"summary": "The valence offsets were compared with published measurements on 103 pairs, whatever face was measured, and the conduction offsets on 40, many of them derived from measured gaps. They were 0.91 and 0.93 eV off (root mean square). Half of the valence offsets were within 0.38 eV, but 19 missed by over 1 eV, and the worst by 3.9 eV. Sorted afterwards, those with a face that is said to be made neutral by a partly filled plane, or with a warning of a field, did no better than predicting no change, and those with a gap of over 6 eV were about 1.2 eV off. The work and the dipole are unchecked. About a fifth of the library was added after this comparison: most of its magnets, ordered alloys and semimetals, every crystal of over 24 atoms, and those with Pr, Nd or a noble gas.", "properties": {"valence offset": {"bar": "missed, with a mean error in a change of 0.92 eV, against a bar of 0.35 and 1.76 for predicting no change", "least_change_taken_as_resolved": "0.95 eV"}, "conduction offset": {"bar": "missed, with a mean error in a change of 0.70 eV, against a bar of 0.35 and 1.42 for predicting no change", "least_change_taken_as_resolved": "0.95 eV"}}}, "known_limit": "Our DFT code often warns that a k-mesh, which is shifted off Γ, lacks the crystal's symmetry. For 107 bulk crystals with that warning, the HSE06 gaps were within 0.1 eV of VASP's. Its effect on the slabs is untested.", "warnings": ["Nothing tests how far the two crystals would react in time, or whether this interface could be grown. Other faces, endings or oxygen contents can give very different values."], "caution": "Some of these results are doubtful; see the notes after them.", "substrate": {"formula": "CdS", "space_group": "P6_3mc", "lattice_lengths_A": [4.149, 4.149, 6.761], "face": "(10-10)", "cells_in_the_ending": 1, "outer_planes_before_relaxing": "CdS, CdS at 1.2 Å", "on_the_relaxed_bare_face": "each element's outermost atom lies at a depth of 0.0 Å for S and 0.8 Å for Cd", "hse06_gap_eV": 2.19, "r2scan_rvv10_gap_without_spin_orbit_coupling_eV": 1.59, "spin_orbit_coupling_included": true, "bare_ionisation_energy_eV": 6.74, "bare_electron_affinity_eV": 4.55}, "film": {"formula": "C", "space_group": "Fd-3m", "lattice_lengths_A": [3.559, 3.559, 3.559], "face": "(100)", "cells_in_the_ending": 1, "outer_planes_before_relaxing": "C, C at 0.9 Å, C at 1.8 Å, C at 2.7 Å", "note": "The lattice lengths are the unstrained crystal's, and the bare levels the strained film's.", "hse06_gap_eV": 5.3, "r2scan_rvv10_gap_without_spin_orbit_coupling_eV": 4.34, "spin_orbit_coupling_included": false, "bare_ionisation_energy_eV": 6.87, "bare_electron_affinity_eV": 1.56}, "fit": "13 cells of C(100) on 3 of CdS(10-10), with [01-2] along [1-21-3], in 84.2 Å² and 306 atoms; the film is strained by +4.5% and −2.2% in the plane and −0.1% along its normal", "values": {"valence_offset_eV": -0.17, "conduction_offset_eV": 2.94, "work_of_separation_J_per_m2": null, "shortest_distance_across_A": 1.74, "interface_dipole_eV": -0.04, "alignment": "straddling (type I), with the lower conduction edge in CdS and the higher valence edge in CdS"}, "standard_errors": {}, "definitions": {"valence_offset_eV": "The film's valence edge less the substrate's.", "conduction_offset_eV": "The film's conduction edge less the substrate's.", "work_of_separation_J_per_m2": "The energy to part the interface into two relaxed slabs, with the film still strained.", "shortest_distance_across_A": "The shortest distance between an atom of the substrate and one of the film.", "interface_dipole_eV": "How far joining raises the film's levels against the substrate's, from where a common vacuum level puts them."}, "search": ["CdS ends, before relaxing and in one cell of its face, in CdS, CdS at 1.2 Å", "C ends, before relaxing and in one cell of its face, in C, C at 0.9 Å, C at 1.8 Å, C at 2.7 Å", "the far face of C, away from the interface, is capped with hydrogen, which the count of atoms includes"], "other_endings": [], "bonding": "shortest distance across 1.74 Å (C–S, the film's atom first); contacts within 1.17 times their covalent radii and 0.7 Å of both atoms' shortest: C–S 3.6 per nm² at 1.74–1.84 Å, C–Cd 5.9 per nm² at 2.22–2.46 Å", "structure": {"cell_A": [[4.149, 6.761, 0.0], [-8.298, 6.761, 0.0], [0.0, 0.0, 50.4]], "symbols": "Cd S Cd S Cd S Cd S Cd S Cd S Cd S Cd S Cd S Cd S Cd S Cd S Cd S Cd S Cd S Cd S Cd S Cd S Cd S Cd S Cd S Cd S Cd S Cd S Cd S Cd S Cd S Cd S Cd S Cd S Cd S Cd S Cd S Cd S Cd S Cd S C C C C C C C C C C C C C C C C H H C C C C C C C C C C C C C C C C H H C C C C C C C C C C C C C C C C H H C C C C C C C C C C C C C C C C H H C C C C C C C C C C C C C C C C H H C C C C C C C C C C C C C C C C H H C C C C C C C C C C C C C C C C H H C C C C C C C C C C C C C C C C H H C C C C C C C C C C C C C C C C H H C C C C C C C C C C C C C C C C H H C C C C C C C C C C C C C C C C H H C C C C C C C C C C C C C C C C H H C C C C C C C C C C C C C C C C H H", "substrate_atoms": 72, "positions_from_the_learned_potential_A": [[-2.07, 6.3, 8.31], [-2.07, 10.78, 7.56], [-4.15, 10.13, 8.8], [-4.15, 7.54, 8.95], [0.0, 6.71, 11.37], [-4.15, 4.18, 11.26], [-2.07, 10.14, 12.49], [-2.07, 7.6, 12.49], [-2.07, 6.76, 14.89], [-2.07, 10.98, 14.89], [-4.15, 10.14, 16.08], [-4.15, 7.6, 16.08], [-0.0, 6.76, 18.48], [-4.15, 4.22, 18.48], [-2.07, 10.14, 19.68], [-2.07, 7.6, 19.68], [-2.07, 6.76, 22.07], [-2.07, 10.98, 22.07], [-4.14, 9.91, 23.03], [-4.16, 7.47, 23.46], [0.02, 6.51, 26.2], [-3.8, 4.49, 25.33], [-1.83, 10.93, 26.51], [-1.71, 8.36, 26.89], [-6.22, 6.3, 8.31], [2.07, 4.02, 7.56], [0.0, 3.36, 8.8], [0.0, 0.77, 8.95], [-4.15, 6.71, 11.37], [-4.15, 10.94, 11.26], [2.07, 3.38, 12.49], [-6.22, 7.6, 12.49], [-6.22, 6.76, 14.89], [2.07, 4.22, 14.89], [0.0, 3.38, 16.08], [0.0, 0.84, 16.08], [-4.15, 6.76, 18.48], [-4.15, 10.98, 18.48], [2.07, 3.38, 19.68], [-6.22, 7.6, 19.68], [-6.22, 6.76, 22.07], [2.07, 4.22, 22.07], [-0.02, 3.33, 23.06], [-0.02, 0.82, 23.25], [-3.74, 6.8, 26.42], [-4.1, 10.9, 25.38], [-6.06, 9.78, 26.45], [-6.57, 7.21, 26.92], [2.08, 6.3, 8.31], [-2.07, 4.02, 7.56], [0.0, 10.13, 8.8], [0.0, 7.54, 8.95], [-4.15, 13.47, 11.37], [0.0, 4.18, 11.26], [-2.07, 3.38, 12.49], [2.07, 7.6, 12.49], [2.07, 6.76, 14.89], [-2.07, 4.22, 14.89], [-4.15, 3.38, 16.08], [0.0, 7.6, 16.08], [-0.0, 0.0, 18.48], [-0.0, 4.22, 18.48], [-2.07, 3.38, 19.68], [2.07, 7.6, 19.68], [2.07, 6.76, 22.07], [-2.07, 4.22, 22.07], [-0.0, 9.97, 23.16], [0.02, 7.47, 23.47], [3.84, 6.59, 25.52], [0.29, 4.14, 25.4], [-1.77, 3.83, 26.77], [2.07, 7.92, 26.9], [0.46, 1.59, 41.87], [-0.4, 0.69, 41.02], [-1.2, 1.74, 40.13], [-0.24, 2.52, 39.24], [0.55, 1.48, 38.36], [-0.41, 0.7, 37.47], [-1.2, 1.74, 36.58], [-0.25, 2.52, 35.69], [0.55, 1.48, 34.81], [-0.41, 0.7, 33.92], [-1.2, 1.74, 33.03], [-0.26, 2.52, 32.13], [0.53, 1.46, 31.3], [-0.42, 0.63, 30.39], [-1.14, 1.67, 29.41], [0.06, 2.12, 28.68], [-7.5, 8.0, 42.84], [-0.19, 2.33, 42.18], [-1.13, 3.67, 41.87], [-2.0, 2.77, 41.02], [-2.8, 3.82, 40.13], [-1.84, 4.6, 39.24], [-1.04, 3.56, 38.36], [-2.0, 2.78, 37.47], [-2.8, 3.82, 36.58], [-1.84, 4.6, 35.69], [-1.04, 3.56, 34.81], [-2.0, 2.78, 33.92], [-2.8, 3.82, 33.03], [-1.83, 4.6, 32.14], [-1.03, 3.57, 31.18], [-1.99, 2.81, 30.29], [-2.87, 3.94, 29.48], [-2.15, 5.0, 28.65], [-0.8, 3.32, 42.84], [-1.79, 4.41, 42.18], [0.78, 5.23, 41.87], [-0.08, 4.34, 41.02], [-0.88, 5.38, 40.13], [0.07, 6.16, 39.24], [0.87, 5.12, 38.36], [-0.09, 4.34, 37.47], [-0.88, 5.38, 36.58], [0.07, 6.16, 35.69], [0.87, 5.12, 34.81], [-0.09, 4.34, 33.92], [-0.88, 5.38, 33.03], [0.08, 6.16, 32.12], [0.87, 5.11, 31.18], [-0.09, 4.35, 30.24], [-0.95, 5.5, 29.41], [-0.22, 6.57, 28.58], [1.11, 4.88, 42.84], [0.13, 5.97, 42.18], [2.7, 6.79, 41.87], [1.83, 5.9, 41.02], [1.03, 6.94, 40.13], [1.99, 7.72, 39.24], [2.79, 6.68, 38.36], [1.83, 5.9, 37.47], [1.03, 6.94, 36.58], [1.99, 7.72, 35.69], [2.79, 6.68, 34.81], [1.83, 5.9, 33.92], [1.03, 6.94, 33.03], [1.99, 7.72, 32.13], [2.77, 6.65, 31.23], [1.83, 5.87, 30.28], [0.99, 7.0, 29.35], [2.01, 7.74, 28.6], [3.03, 6.44, 42.84], [2.04, 7.53, 42.18], [-2.73, 5.75, 41.87], [-3.59, 4.86, 41.02], [-4.39, 5.9, 40.13], [-3.44, 6.68, 39.24], [-2.64, 5.64, 38.36], [-3.6, 4.86, 37.47], [-4.39, 5.9, 36.58], [-3.44, 6.68, 35.69], [-2.64, 5.64, 34.81], [-3.6, 4.86, 33.92], [-4.39, 5.9, 33.03], [-3.44, 6.7, 32.14], [-2.63, 5.65, 31.31], [-3.6, 4.87, 30.49], [-4.32, 5.81, 29.44], [-3.15, 6.25, 28.64], [-2.4, 5.4, 42.84], [-3.39, 6.49, 42.18], [-0.81, 7.31, 41.87], [-1.68, 6.42, 41.02], [-2.48, 7.46, 40.13], [-1.52, 8.24, 39.24], [-0.72, 7.2, 38.36], [-1.68, 6.42, 37.47], [-2.48, 7.46, 36.58], [-1.52, 8.24, 35.69], [-0.72, 7.2, 34.81], [-1.68, 6.42, 33.92], [-2.48, 7.46, 33.03], [-1.53, 8.24, 32.14], [-0.71, 7.22, 31.27], [-1.68, 6.44, 30.44], [-2.44, 7.35, 29.42], [-1.25, 7.88, 28.61], [-0.48, 6.96, 42.84], [-1.47, 8.05, 42.18], [1.1, 8.87, 41.87], [0.24, 7.98, 41.02], [-0.56, 9.02, 40.13], [0.39, 9.8, 39.24], [1.19, 8.76, 38.36], [0.23, 7.98, 37.47], [-0.56, 9.02, 36.58], [0.39, 9.8, 35.69], [1.19, 8.76, 34.81], [0.23, 7.98, 33.92], [-0.56, 9.02, 33.03], [0.39, 9.81, 32.15], [1.21, 8.79, 31.23], [0.27, 8.05, 30.37], [-0.6, 9.03, 29.46], [-4.15, 3.51, 28.83], [1.43, 8.52, 42.84], [0.44, 9.61, 42.18], [-4.32, 7.83, 41.87], [-5.19, 6.94, 41.02], [-5.99, 7.98, 40.13], [-5.03, 8.76, 39.24], [-4.24, 7.72, 38.36], [-5.19, 6.94, 37.47], [-5.99, 7.98, 36.58], [-5.03, 8.76, 35.69], [-4.24, 7.72, 34.81], [-5.19, 6.94, 33.92], [-5.99, 7.98, 33.03], [-5.04, 8.76, 32.15], [-4.24, 7.73, 31.18], [-5.18, 6.95, 30.27], [-6.05, 8.09, 29.48], [-5.38, 9.25, 28.8], [-3.99, 7.48, 42.84], [-4.98, 8.57, 42.18], [-2.41, 9.39, 41.87], [-3.27, 8.5, 41.02], [-4.07, 9.54, 40.13], [-3.12, 10.32, 39.24], [-2.32, 9.28, 38.36], [-3.28, 8.5, 37.47], [-4.08, 9.54, 36.58], [-3.12, 10.32, 35.69], [-2.32, 9.28, 34.81], [-3.28, 8.5, 33.92], [-4.08, 9.54, 33.03], [-3.12, 10.32, 32.15], [-2.36, 9.24, 31.26], [-3.28, 8.49, 30.26], [-4.12, 9.64, 29.45], [-3.45, 10.82, 28.78], [-2.08, 9.04, 42.84], [-3.07, 10.13, 42.18], [-4.64, 4.19, 41.87], [-1.36, 10.06, 41.02], [-2.16, 11.1, 40.13], [-5.35, 5.12, 39.24], [-4.55, 4.08, 38.36], [-1.36, 10.06, 37.47], [-2.16, 11.1, 36.58], [-5.35, 5.12, 35.69], [-4.55, 4.08, 34.81], [-1.36, 10.06, 33.92], [-2.16, 11.1, 33.03], [-5.35, 5.12, 32.15], [-4.58, 4.06, 31.29], [-1.46, 9.99, 30.4], [-2.16, 11.1, 29.5], [-5.02, 4.63, 28.77], [-4.31, 3.84, 42.84], [-5.3, 4.93, 42.18], [-5.92, 9.91, 41.87], [-6.79, 9.02, 41.02], [0.71, 3.3, 40.13], [1.67, 4.08, 39.24], [-5.83, 9.8, 38.36], [-6.79, 9.02, 37.47], [0.71, 3.3, 36.58], [1.67, 4.08, 35.69], [-5.83, 9.8, 34.81], [-6.79, 9.02, 33.92], [0.71, 3.3, 33.03], [1.66, 4.09, 32.14], [-5.84, 9.81, 31.32], [-6.81, 9.01, 30.49], [0.74, 3.21, 29.43], [2.02, 3.62, 28.77], [-5.59, 9.56, 42.84], [1.72, 3.89, 42.18], [-4.0, 11.47, 41.87], [-4.87, 10.58, 41.02], [2.63, 4.86, 40.13], [-4.71, 12.4, 39.24], [-3.92, 11.36, 38.36], [-4.87, 10.58, 37.47], [2.63, 4.86, 36.58], [-4.71, 12.4, 35.69], [-3.92, 11.36, 34.81], [-4.87, 10.58, 33.92], [2.63, 4.86, 33.03], [-4.71, 12.4, 32.15], [-3.88, 11.38, 31.3], [-4.86, 10.59, 30.51], [2.7, 4.77, 29.47], [-4.32, 11.93, 28.78], [-3.67, 11.12, 42.84], [-4.66, 12.21, 42.18], [-6.24, 6.27, 41.87], [-2.96, 12.14, 41.02], [-3.75, 13.18, 40.13], [-6.95, 7.2, 39.24], [-6.15, 6.16, 38.36], [-2.96, 12.14, 37.47], [-3.76, 13.18, 36.58], [-6.95, 7.2, 35.69], [-6.15, 6.16, 34.81], [-2.96, 12.14, 33.92], [-3.76, 13.18, 33.03], [-6.94, 7.2, 32.15], [-6.11, 6.19, 31.25], [-2.86, 12.21, 30.39], [-7.86, 6.41, 29.44], [-7.22, 7.6, 28.62], [-5.91, 5.92, 42.84], [-6.9, 7.01, 42.18]], "relaxed_positions_A": [[-2.07, 6.3, 8.31], [-2.07, 10.78, 7.56], [-4.15, 10.13, 8.8], [-4.15, 7.54, 8.95], [0.0, 6.71, 11.37], [-4.15, 4.18, 11.26], [-2.07, 10.14, 12.49], [-2.07, 7.6, 12.49], [-2.07, 6.76, 14.89], [-2.07, 10.98, 14.89], [-4.15, 10.14, 16.08], [-4.15, 7.6, 16.08], [0.0, 6.76, 18.48], [-4.15, 4.22, 18.48], [-2.07, 10.14, 19.68], [-2.07, 7.6, 19.68], [-2.07, 6.76, 22.07], [-2.07, 10.98, 22.07], [-4.14, 9.95, 23.04], [-4.18, 7.52, 23.47], [-0.0, 6.53, 26.24], [-3.74, 4.59, 25.21], [-1.72, 11.02, 26.44], [-1.74, 8.49, 26.86], [-6.22, 6.3, 8.31], [2.07, 4.02, 7.56], [0.0, 3.36, 8.8], [0.0, 0.77, 8.95], [-4.15, 6.71, 11.37], [-4.15, 10.94, 11.26], [2.07, 3.38, 12.49], [-6.22, 7.6, 12.49], [-6.22, 6.76, 14.89], [2.07, 4.22, 14.89], [0.0, 3.38, 16.08], [0.0, 0.84, 16.08], [-4.15, 6.76, 18.48], [-4.15, 10.98, 18.48], [2.07, 3.38, 19.68], [-6.22, 7.6, 19.68], [-6.22, 6.76, 22.07], [2.07, 4.22, 22.07], [-0.02, 3.36, 23.12], [-0.02, 0.84, 23.24], [-3.72, 6.87, 26.4], [-4.05, 10.98, 25.4], [-5.92, 9.66, 26.37], [-6.69, 7.24, 26.91], [2.08, 6.3, 8.31], [-2.07, 4.02, 7.56], [0.0, 10.13, 8.8], [0.0, 7.54, 8.95], [-4.15, 13.47, 11.37], [0.0, 4.18, 11.26], [-2.07, 3.38, 12.49], [2.07, 7.6, 12.49], [2.07, 6.76, 14.89], [-2.07, 4.22, 14.89], [-4.15, 3.38, 16.08], [0.0, 7.6, 16.08], [0.0, 0.0, 18.48], [0.0, 4.22, 18.48], [-2.07, 3.38, 19.68], [2.07, 7.6, 19.68], [2.07, 6.76, 22.07], [-2.07, 4.22, 22.07], [-0.0, 9.93, 23.14], [0.0, 7.44, 23.48], [3.68, 6.65, 25.51], [0.4, 4.12, 25.47], [-1.78, 3.96, 26.71], [1.99, 8.06, 26.85], [0.38, 1.67, 41.85], [-0.49, 0.77, 41.01], [-1.29, 1.82, 40.11], [-0.33, 2.6, 39.23], [0.47, 1.56, 38.34], [-0.49, 0.78, 37.46], [-1.29, 1.82, 36.57], [-0.33, 2.6, 35.68], [0.47, 1.56, 34.79], [-0.49, 0.78, 33.9], [-1.29, 1.82, 33.01], [-0.34, 2.6, 32.11], [0.44, 1.53, 31.27], [-0.52, 0.71, 30.36], [-1.25, 1.76, 29.42], [-0.02, 2.17, 28.69], [-7.59, 8.08, 42.83], [-0.28, 2.41, 42.17], [-1.22, 3.75, 41.85], [-2.08, 2.86, 41.01], [-2.88, 3.9, 40.11], [-1.93, 4.68, 39.23], [-1.13, 3.64, 38.34], [-2.09, 2.86, 37.46], [-2.89, 3.9, 36.57], [-1.93, 4.68, 35.68], [-1.13, 3.64, 34.79], [-2.09, 2.86, 33.9], [-2.89, 3.9, 33.01], [-1.92, 4.69, 32.12], [-1.13, 3.66, 31.17], [-2.08, 2.89, 30.27], [-2.94, 4.0, 29.46], [-2.21, 5.05, 28.6], [-0.89, 3.4, 42.83], [-1.88, 4.49, 42.17], [0.7, 5.31, 41.85], [-0.17, 4.42, 41.01], [-0.97, 5.46, 40.11], [-0.01, 6.24, 39.23], [0.79, 5.2, 38.34], [-0.17, 4.42, 37.46], [-0.97, 5.46, 36.57], [-0.01, 6.24, 35.68], [0.79, 5.2, 34.79], [-0.17, 4.42, 33.9], [-0.97, 5.46, 33.01], [-0.01, 6.25, 32.1], [0.78, 5.19, 31.16], [-0.18, 4.43, 30.22], [-1.04, 5.57, 29.39], [-0.3, 6.63, 28.55], [1.03, 4.96, 42.83], [0.04, 6.05, 42.17], [2.61, 6.87, 41.85], [1.75, 5.98, 41.01], [0.95, 7.02, 40.11], [1.9, 7.8, 39.23], [2.7, 6.76, 38.34], [1.74, 5.98, 37.46], [0.94, 7.02, 36.57], [1.9, 7.8, 35.68], [2.7, 6.76, 34.79], [1.74, 5.98, 33.9], [0.94, 7.02, 33.01], [1.9, 7.8, 32.11], [2.68, 6.73, 31.21], [1.73, 5.96, 30.24], [0.9, 7.08, 29.35], [1.93, 7.81, 28.57], [2.94, 6.52, 42.83], [1.95, 7.61, 42.17], [-2.81, 5.83, 41.85], [-3.68, 4.94, 41.01], [-4.48, 5.98, 40.11], [-3.52, 6.76, 39.23], [-2.73, 5.72, 38.34], [-3.68, 4.94, 37.46], [-4.48, 5.98, 36.57], [-3.52, 6.76, 35.68], [-2.73, 5.72, 34.79], [-3.68, 4.94, 33.9], [-4.48, 5.98, 33.01], [-3.53, 6.77, 32.12], [-2.72, 5.74, 31.29], [-3.69, 4.96, 30.46], [-4.41, 5.89, 29.41], [-3.25, 6.37, 28.57], [-2.48, 5.48, 42.83], [-3.47, 6.57, 42.17], [-0.9, 7.39, 41.85], [-1.76, 6.5, 41.01], [-2.56, 7.54, 40.11], [-1.61, 8.32, 39.23], [-0.81, 7.28, 38.34], [-1.77, 6.5, 37.46], [-2.57, 7.54, 36.57], [-1.61, 8.32, 35.68], [-0.81, 7.28, 34.79], [-1.77, 6.5, 33.9], [-2.57, 7.54, 33.01], [-1.61, 8.31, 32.13], [-0.8, 7.3, 31.24], [-1.76, 6.51, 30.4], [-2.52, 7.44, 29.4], [-1.34, 7.97, 28.57], [-0.57, 7.04, 42.83], [-1.56, 8.13, 42.17], [1.02, 8.95, 41.85], [0.15, 8.06, 41.01], [-0.65, 9.1, 40.11], [0.31, 9.88, 39.23], [1.1, 8.84, 38.34], [0.15, 8.06, 37.46], [-0.65, 9.1, 36.57], [0.31, 9.88, 35.68], [1.1, 8.84, 34.79], [0.15, 8.06, 33.9], [-0.65, 9.1, 33.01], [0.3, 9.88, 32.13], [1.12, 8.87, 31.21], [0.18, 8.12, 30.34], [-0.68, 9.09, 29.43], [-4.23, 3.59, 28.85], [1.35, 8.6, 42.83], [0.36, 9.69, 42.17], [-4.41, 7.91, 41.85], [-5.28, 7.02, 41.01], [-6.07, 8.06, 40.11], [-5.12, 8.84, 39.23], [-4.32, 7.8, 38.34], [-5.28, 7.02, 37.46], [-6.08, 8.06, 36.57], [-5.12, 8.84, 35.68], [-4.32, 7.8, 34.79], [-5.28, 7.02, 33.9], [-6.08, 8.06, 33.01], [-5.11, 8.83, 32.13], [-4.32, 7.8, 31.16], [-5.27, 7.02, 30.24], [-6.14, 8.15, 29.45], [-5.47, 9.32, 28.76], [-4.08, 7.56, 42.83], [-5.07, 8.65, 42.17], [-2.5, 9.47, 41.85], [-3.36, 8.58, 41.01], [-4.16, 9.62, 40.11], [-3.2, 10.4, 39.23], [-2.41, 9.36, 38.34], [-3.36, 8.58, 37.46], [-4.16, 9.62, 36.57], [-3.2, 10.4, 35.68], [-2.41, 9.36, 34.79], [-3.36, 8.58, 33.9], [-4.16, 9.62, 33.01], [-3.2, 10.39, 32.14], [-2.44, 9.32, 31.24], [-3.37, 8.57, 30.23], [-4.21, 9.72, 29.44], [-3.54, 10.89, 28.77], [-2.16, 9.12, 42.83], [-3.15, 10.21, 42.17], [-4.73, 4.27, 41.85], [-1.45, 10.14, 41.01], [-2.24, 11.18, 40.11], [-5.44, 5.2, 39.23], [-4.64, 4.16, 38.34], [-1.45, 10.14, 37.46], [-2.25, 11.18, 36.57], [-5.44, 5.2, 35.68], [-4.64, 4.16, 34.79], [-1.45, 10.14, 33.9], [-2.25, 11.18, 33.01], [-5.44, 5.21, 32.13], [-4.67, 4.15, 31.27], [-1.54, 10.08, 30.38], [-2.25, 11.17, 29.47], [-5.11, 4.71, 28.73], [-4.4, 3.92, 42.83], [-5.39, 5.01, 42.17], [-6.01, 9.99, 41.85], [-6.87, 9.1, 41.01], [0.63, 3.38, 40.11], [1.58, 4.16, 39.23], [-5.92, 9.88, 38.34], [-6.88, 9.1, 37.46], [0.63, 3.38, 36.57], [1.58, 4.16, 35.68], [-5.92, 9.88, 34.79], [-6.88, 9.1, 33.9], [0.63, 3.38, 33.01], [1.57, 4.17, 32.13], [-5.92, 9.87, 31.31], [-6.89, 9.07, 30.46], [0.66, 3.29, 29.41], [1.95, 3.67, 28.79], [-5.67, 9.64, 42.83], [1.63, 3.97, 42.17], [-4.09, 11.55, 41.85], [-4.96, 10.66, 41.01], [2.54, 4.94, 40.11], [-4.8, 12.48, 39.23], [-4.0, 11.44, 38.34], [-4.96, 10.66, 37.46], [2.54, 4.94, 36.57], [-4.8, 12.48, 35.68], [-4.0, 11.44, 34.79], [-4.96, 10.66, 33.9], [2.54, 4.94, 33.01], [-4.8, 12.48, 32.13], [-3.98, 11.47, 31.28], [-4.95, 10.66, 30.49], [2.6, 4.86, 29.44], [-4.42, 12.02, 28.76], [-3.76, 11.2, 42.83], [-4.75, 12.29, 42.17], [-6.33, 6.35, 41.85], [-3.04, 12.22, 41.01], [-3.84, 13.26, 40.11], [-7.03, 7.28, 39.23], [-6.24, 6.24, 38.34], [-3.04, 12.22, 37.46], [-3.84, 13.26, 36.57], [-7.03, 7.28, 35.68], [-6.24, 6.24, 34.79], [-3.04, 12.22, 33.9], [-3.84, 13.26, 33.01], [-7.03, 7.28, 32.14], [-6.2, 6.27, 31.23], [-2.96, 12.28, 30.37], [-7.96, 6.49, 29.43], [-7.3, 7.65, 28.6], [-5.99, 6.0, 42.83], [-6.98, 7.09, 42.17]], "largest_force_eV_per_A": 0.171}, "spins_of_the_dangling_bonds": ["from a start with parallel spins, and in our DFT code's spheres, the 13 atoms with dangling bonds on C's joining face keep 0.00 to 0.18 µB, of both signs, when it's bare, and 0.00 to 0.32 µB, of both signs, in the joined cell", "spin on the dangling bonds of its joining face lowers C's bare slab by 0.05 J/m², once it's relaxed again", "starting the dangling bonds with spin lowers the joined cell by 0.07 J/m², once it's relaxed again"], "notes_on_the_results": {"warnings": ["Alone, the slab of C has states deep in its gap, as a face that isn't fully reconstructed does. Its bare levels, the dipole and the work may therefore be far from a real surface's, and so may the line-up where the crystals hardly bond.", "Relaxation hadn't settled in the joined cell (0.17 eV/Å).", "The dangling bonds' spins were started only in the collinear ways that the method names, on structures that were found without them. r²SCAN often favours magnetism too much, and the real face may have none.", "The bare face of C has an atom with only two neighbours. Such an atom's two spins can lie parallel or paired at nearly the same energy, with quite different levels."], "why_null": "Values of work_of_separation_J_per_m2 that aren't known to be sound are left out."}, "run_times": ["structure search with the learned potential PET-MAD and D3 (306 atoms): 1,603 s on 16 vCPUs (AMD EPYC).", "r²SCAN+rVV10 potentials and edges of a bulk crystal in our DFT code, 2 runs (2 to 4 atoms): 5 to 7 s each on 16 vCPUs (AMD EPYC, Intel Xeon).", "HSE06 band edges of a bulk crystal in our DFT code, 2 runs (2 to 4 atoms): 4 to 23 s each on 16 vCPUs (AMD EPYC, Intel Xeon).", "r²SCAN+rVV10 relaxation of a slab in our DFT code, 3 runs (72 to 306 atoms): 38 to 2,223 s each on 16 vCPUs (AMD EPYC, Intel Xeon).", "r²SCAN+rVV10 single point of a slab in our DFT code, 3 runs (72 to 306 atoms): 37 to 241 s each on 16 vCPUs (AMD EPYC).", "r²SCAN+rVV10 single point of a slab, from further starts of its spins, in our DFT code, 5 runs (234 atoms): 305 to 860 s each on 16 vCPUs (Intel Xeon).", "r²SCAN+rVV10 relaxation of a slab, from further starts of its spins, in our DFT code, 6 runs (234 to 306 atoms): 856 to 4,697 s each on 16 vCPUs (AMD EPYC, Intel Xeon).", "r²SCAN+rVV10 single point of a slab, from further starts of its spins, in our DFT code, 2 runs (306 atoms): 630 to 808 s each on 60 vCPUs (AMD EPYC, Intel Xeon).", "HSE06 band edges of CdS, at listed points and over the zone, in our DFT code (4 atoms): 12 s on 16 vCPUs (AMD EPYC).", "HSE06 band edges of C, at listed points and over the zone, in our DFT code (2 atoms): 6 s on 16 vCPUs (AMD EPYC)."]}